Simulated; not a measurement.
{"formula": "CuAl2(P2O7)2", "space_group": "P2_1/c", "property": "magnetic ground state among collinear orders", "method": {"name": "r²SCAN", "program": "dft", "known_error": "On insulators without a U in our tests, it told rightly whether a magnet has a net moment or is an antiferromagnet in 124 of 135, missed measured ordered moments by 0.4 μB on average, and gave an order to 9 of 22 that really have none. Its competing phases and elements may have used any of our builds. Put on one zero, their energies agreed within 0.13 meV per atom in nine of ten, but about one magnetic run in fifty ended in another state."}, "notes": ["The moments are spins alone, and a site's is that within a sphere whose radius is about 0.4 of its atom's shortest bond.", "A label such as O2 counts that element's sites, in the structure's order."], "caution": "Some of these results are doubtful; see the notes after them.", "values": {"magnetic_order": "antiferromagnetic", "kind_of_order_is_decided_in_this_method": false, "net_moment_μB_per_formula_unit": 0.0, "site_moments_μB": {"Cu": [0.7, -0.7], "O2": [0.06, -0.06], "O4": [0.06, -0.06]}, "list_of_orders": [{"order": "spins opposed in none of the Cu–Cu pairs at 5.05 Å, all at 6.46 Å and all at 8.55 Å", "energy_meV_per_magnetic_atom": -0.2}, {"order": "the ground state's order (spins opposed in none of the Cu–Cu pairs at 5.05 Å, none at 6.46 Å and all at 8.55 Å)", "energy_meV_per_magnetic_atom": -0.2}, {"order": "spins opposed in all of the Cu–Cu pairs at 5.05 Å, none at 6.46 Å and half at 8.55 Å", "energy_meV_per_magnetic_atom": -0.2}, {"order": "spins opposed in none of the Cu–Cu pairs at 5.05 Å, all at 6.46 Å and half at 8.55 Å", "energy_meV_per_magnetic_atom": -0.1}, {"order": "parallel spins", "energy_meV_per_magnetic_atom": 0}]}, "structure": {"cell": {"a": 6.463, "b": 5.049, "c": 16.334, "beta": 110.79}, "sites": [["Cu", "2a", 0, 0, 0], ["Al", "4e", 0.2106, 0.2459, 0.8824], ["P", "4e", 0.1144, 0.2477, 0.671], ["P", "4e", 0.4584, 0.2258, 0.5943], ["O", "4e", 0.0212, 0.5252, 0.8826], ["O", "4e", 0.0358, 0.5152, 0.6218], ["O", "4e", 0.1288, 0.2315, 0.2634], ["O", "4e", 0.2582, 0.2093, 0.0097], ["O", "4e", 0.3615, 0.2228, 0.6719], ["O", "4e", 0.3694, 0.5629, 0.3849], ["O", "4e", 0.46, 0.0501, 0.41]], "relaxed_in": "r²SCAN", "starting_structure": "a guess, made by putting other elements into another crystal's structure, and relaxing or resizing it with learned potentials"}, "ground_state": {"method": "r²SCAN", "program": "dft", "energy_above_hull_meV_per_atom": 0}, "notes_on_the_results": {"notes": ["By their coarse meshes of k-points, the list's energies can be several meV off.", "The lowest orders that were compared lie within 1 meV per magnetic atom of each other, so in this method the crystal would order only below about 10 K, if at all, unless other pairs of spins couple more strongly.", "The magnetic order is undecided, since the lowest states are too close to rank with confidence. One of them has a net moment of 1.0 μB per formula unit, and the values are for another. Spins are parallel out to 8.20 Å, and opposed in all of the Cu–Cu pairs at 8.55 Å and in all at 8.80 Å. The spins form alternating (001) layers, 7.6 Å apart.", "This is the lowest state found from nine collinear starts. The list's distances and energies, per Cu, are from rougher runs with fewer k-points, on the structure relaxed from parallel spins. With the full k-points, and relaxed only where that promised a gain, this state lies 0.2 meV per Cu below parallel spins. Relaxing this order promised next to no gain, so its structure is the one to which the parallel start relaxed. The gap depends on the order: in r²SCAN and on the same k-points, another state, with a net moment of 1.0 μB per formula unit, has a gap that is 0.11 eV narrower. The list leaves out further states, from −0.1 up.", "Without a U, the gap in r²SCAN of a compound with moments on an open d shell can be several times too narrow."]}}